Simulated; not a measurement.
{"formula": "Ca2Ni7InP3", "space_group": "I-4m2", "property": "plasma frequency and Fermi velocity", "method": {"name": "r²SCAN", "program": "The DFT code and BoltzTraP2 26.3.1", "known_error": "In our tests on 28 metals, its plasma frequencies missed the measured ones by 13% in the median and were mostly too high, most of all in the magnets Fe and FeSn, at 1.7 and 2.6 times the measured."}, "notes": ["BoltzTraP2 interpolated the bands from 420 irreducible k-points. The sums over the Fermi surface are at 300 K, without spin–orbit coupling. The plasma frequency is Drude's, unscreened. All electrons are taken to have one mean free path λ, which isn't calculated. Correlations that make electrons heavier are left out.", "These are the figures of the magnetic order that is given, and can change much with that order."], "caution": "The crystal's structure or ground state is in some doubt; see the notes after the results.", "values": {"plasma_frequency_eV": 3.01, "rms_fermi_velocity_1e5_m_per_s": 2.99, "resistivity_times_mean_free_path_1e-16_ohm_m2": 17.7, "lowest_plasma_frequency_eV": 1.19, "highest_plasma_frequency_eV": 3.59, "resistivity_times_mean_free_path_along_best_axis_1e-16_ohm_m2": 12.4, "resistivity_times_mean_free_path_along_worst_axis_1e-16_ohm_m2": 116}, "structure": {"cell": {"a": 3.884, "c": 24.498}, "sites": [["Ca", "4e", 0, 0, 0.3365], ["Ni", "2a", 0, 0, 0], ["Ni", "4e", 0, 0, 0.2095], ["Ni", "4f", 0, 0.5, 0.0707], ["Ni", "4f", 0, 0.5, 0.5714], ["In", "2b", 0, 0, 0.5], ["P", "2c", 0, 0.5, 0.25], ["P", "4e", 0, 0, 0.1181]], "relaxed_in": "r²SCAN", "starting_structure": "a guess, made by putting other elements into a structure that a learned potential had relaxed, and scaling its cell"}, "ground_state": {"method": "r²SCAN", "program": "dft", "energy_above_hull_meV_per_atom": 10, "magnetic_order": "antiferromagnetic", "kind_of_order_is_decided_in_this_method": false}, "notes_on_the_results": {"notes": ["The plasma frequency is 3.59 eV in the ab plane and 1.19 along c, with a root mean square of 3.01. On their own k-mesh, these sums have 0.55 states per eV and atom at the Fermi level.", "The resistivity times λ is 12.4 × 10⁻¹⁶ Ω m² in the ab plane and 116 along c, with a harmonic mean of 17.7.", "The remaining notes are on the crystal's structure and ground state.", "The magnetic order is undecided, since the lowest states are too close to rank with confidence. Only some starts reach its moments, and DFT often gives such a metal moments that the real one lacks, so this one's may not be real."]}, "run_times": {"this_property": ["r²SCAN single point with band energies, 11 runs (26 atoms, 256 k-points, spin-polarised): from 1.8 min (bands at 36 k-points) to 5.7 min (bands at 210 k-points) on 16 vCPUs (Intel Xeon), summing to 45 min.", "BoltzTraP2, band interpolation and Boltzmann transport, 4 runs (26 atoms, 40 bands): from 5 s (180 irreducible k-points) to 11 s (420 irreducible k-points) on 4 vCPUs (AMD EPYC), summing to 28 s.", "Together these used 12 vCPU-hours."]}}